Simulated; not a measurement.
{"subject": "Diffusion of the W interstitial along the (103)[010] symmetric tilt boundary of WSi2 (C11b)", "series": ["Interstitials diffusing along the (103)[010] symmetric tilt boundary of WSi2 (C11b), in which the moving element changes", "Diffusion of the W interstitial along grain boundaries of WSi2 (C11b), in which the boundary changes"], "method": "Plane-wave PAW r²SCAN, at a cutoff of 330 eV, with no spin–orbit coupling, zero-point energy, tunnelling or entropy. The periodic cell has 210 sites and one defect, 10.1 Å from its images. Its size is fixed, as are the atoms at its second boundary, 14.2 Å away. The perfect crystal's cell has 81 sites, and meshes that are about as dense. The perfect crystal's lowest form was also relaxed in r²SCAN in a cell of 432 sites. That changes its lowest energy by -0.39 eV in r²SCAN, -0.32 eV in PBEsol and -0.30 eV in RPBE, and the segregation energies count from there. The perfect crystal's barriers are still the smaller cell's. A learned potential proposed the defect's forms and the hops between them, some of several atoms at once, within about 4.5 Å of the boundary. An optimiser of ours then relaxed on r²SCAN's forces the forms that might be lowest, and the forms and saddles of the lowest routes, aiming at 0.03 eV/Å, on 4 k-points and with a Gaussian smearing of 0.25 eV. Those runs had no spin. For some lesser hop it found only a path that stays under the route's top, and no saddle. Hops in which atoms pass from site to site in a ring round the cell, or that take an antisite about half its width from the rest of the defect, were left out. Each relaxed hop was traced from end to end, in steps that move no atom by more than about 1 Å, so a short one may have no points but its ends and its top. No frequencies were calculated. Each energy is a single point on 19 k-points, with a search for lower electronic states, extrapolated from a smearing of 0.15 eV. There the program solves a few k-points and interpolates to the rest, and the search's trials take a coarser mesh. The other methods are such single points on r²SCAN's deciding structures, on 19 k-points, scaled to their own volume of WSi2: PBEsol (330 eV, lengths × 0.9988) and RPBE (330 eV, lengths × 1.011). Lengths, charges and moments are r²SCAN's. A route is a chain of hops that carries the defect on without end, at least partly along the named direction, and its migration barrier is its highest point over that defect's lowest form. Forms with W on the other element's site, beside an extra atom of that, were sought too, and a barrier counts from one if it's lowest. Hops to them weren't sought systematically, though any that turned up count, and that atom wasn't followed away. The clean boundary has the crystal's composition, and a strongly bound defect may mean that a real one doesn't. Each migration barrier counts from the lowest state in its own cell, so where the boundary binds the mover it can have a higher one than the crystal and still carry more.", "known_errors": "In random cases without a gap, a second search, twice as hard and on another potential, changed the easiest direction's value by 0.03 eV on average (2% of the mean value), and by over 0.1 eV in 4 of 32, and the other direction's by 0.02 eV on average (1% of the mean value), and by over 0.1 eV in 3 of 32. In tests, mostly of metals' grain boundaries, a new search in a cell of about twice the area changed the easiest direction's value by 0.15 eV on average (8% of the mean value), and by over 0.1 eV in 7 of 12, and the other direction's by 0.13 eV on average (6% of the mean value), and by over 0.1 eV in 3 of 11. One ordered boundary or interface at 0 K isn't a real one, which is more disordered and has many routes. In MoSi2 and WSi2 a defect's energy can converge slowly with the cell's size. So a weak binding's sign may differ at a lower coverage. ", "lab_check": "Too few measurements could be compared to pass or fail our migration barriers in conducting compounds. The mean error of r²SCAN was 1.56 eV for 3 loosely measured activation energies of guests in films of TiN (205% of their size, with all of ours too high). Such measurements disagree widely, and a film may have open gaps between its grains.", "clean_boundary": {"method": "r²SCAN", "crystal": "C11b", "disorientation_deg": 78.16, "energy_J_m2": 0.89, "excess_volume_A": 0.03, "work_of_separation_J_m2": 4.23, "roomiest_hole_radius_A": 1.75, "roomiest_hole_radius_in_the_bulk_A": 1.74, "repeat_in_coincidence_cells": 1, "found_by": "A search of 1,704 trials on interatomic potentials, ranked by the learned PET-MAD, varied the grains' slide, the boundary's number of atoms and its repeat, at the crystal's composition. r²SCAN relaxed the lowest candidates, and this is the lowest of those that ended soundly, or the simplest that ties with it."}, "doubts": ["Some of these results are doubtful; see the notes after them."], "in_the_perfect_crystal": [{"defect": "the W interstitial", "searched": {"PET-MAD": {"starts": 135, "forms": 4, "paths": 828}, "r²SCAN": {"forms": 6, "paths": 6, "further_tops_looked_at": 7}}, "forms": [{"form": "A", "atoms_between_sites": ["Si", "W"], "W_atom_farthest_off_a_site": {"neighbours_A": {"Si": [2.35, 2.36, 2.36, 2.38, 2.73], "W": [2.51, 2.51, 2.81]}, "next_atom_beyond_those_A": 3.3, "Voronoi_volume_A3": 13.1, "from_the_nearest_W_site_A": 2.22}, "host_atoms_well_off_their_sites": 2, "over_the_lowest_form_eV": {"r²SCAN": 0.0}}, {"form": "B", "antisites": ["W on Si"], "atoms_between_sites": ["Si", "Si"], "W_atom_farthest_off_a_site": {"neighbours_A": {"Si": [2.48, 2.48, 2.82, 2.82, 2.82, 2.82], "W": [2.71, 2.71, 2.71, 2.71, 2.92]}, "next_atom_beyond_those_A": 3.19, "Voronoi_volume_A3": 14.7, "from_the_nearest_W_site_A": 2.44}, "host_atoms_well_off_their_sites": 3, "over_the_lowest_form_eV": {"r²SCAN": 0.19}}, {"form": "C", "antisites": ["W on Si"], "atoms_between_sites": ["Si"], "W_atom_farthest_off_a_site": {"neighbours_A": {"Si": [2.58, 2.6, 2.63, 2.63, 2.64, 2.64, 2.64, 3.21, 3.24], "W": [2.63, 2.73, 2.74, 2.74, 2.74]}, "next_atom_beyond_those_A": 4.09, "Voronoi_volume_A3": 13.4, "from_the_nearest_W_site_A": 2.55, "moment_muB": 0.44}, "host_atoms_well_off_their_sites": 2, "over_the_lowest_form_eV": {"r²SCAN": 0.84}}, {"form": "D", "antisites": ["W on Si"], "atoms_between_sites": ["Si", "Si"], "W_atom_farthest_off_a_site": {"neighbours_A": {"Si": [2.4, 2.46, 2.54, 2.67, 2.72, 2.85, 2.87], "W": [2.47, 2.65, 2.7, 2.86, 2.98]}, "next_atom_beyond_those_A": 3.54, "Voronoi_volume_A3": 13.3, "from_the_nearest_W_site_A": 2.21}, "host_atoms_well_off_their_sites": 2, "over_the_lowest_form_eV": {"r²SCAN": 0.94}}, {"form": "E", "antisites": ["W on Si"], "atoms_between_sites": ["Si"], "W_atom_farthest_off_a_site": {"neighbours_A": {"Si": [2.54, 2.55, 2.61, 2.69, 2.7, 2.88, 3.12, 3.15], "W": [2.55, 2.57, 2.75, 2.76, 2.77]}, "next_atom_beyond_those_A": 3.46, "Voronoi_volume_A3": 13.6, "from_the_nearest_W_site_A": 2.43}, "host_atoms_well_off_their_sites": 2, "over_the_lowest_form_eV": {"r²SCAN": 1.75}}, {"form": "F", "atoms_between_sites": ["Si", "Si", "W"], "W_atom_farthest_off_a_site": {"neighbours_A": {"Si": [2.12, 2.12, 2.63, 2.64, 2.64, 2.64], "W": [2.5, 2.5]}, "next_atom_beyond_those_A": 3.17, "Voronoi_volume_A3": 12.4, "from_the_nearest_W_site_A": 2.26, "Bader_charge_e": -1.07}, "host_atoms_well_off_their_sites": 1, "over_the_lowest_form_eV": {"r²SCAN": 1.83}}], "main_hops": [{"hop": 1, "between_forms": ["A", "A"], "atoms_that_move_A": [["Si", 1.45], ["Si", 1.45], ["W", 1.36]], "Si_at_the_top": {"neighbours_A": {"W": [2.28, 2.43, 2.43, 2.51], "Si": [2.34, 2.34, 2.55, 2.71]}, "next_atom_beyond_those_A": 3.21, "Voronoi_volume_A3": 12.5, "Bader_charge_e": 0.24}, "top_over_its_two_ends_eV": {"r²SCAN": [0.74, 0.74]}, "top_over_the_lowest_form_eV": {"r²SCAN": 0.74}}, {"hop": 2, "between_forms": ["A", "D"], "atoms_that_move_A": [["Si", 1.15], ["Si", 0.93]], "Si_at_the_top": {"neighbours_A": {"Si": [2.21, 2.21, 2.24, 2.3], "W": [2.41, 2.42, 2.51]}, "next_atom_beyond_those_A": 2.99, "Voronoi_volume_A3": 11.5}, "top_over_its_two_ends_eV": {"r²SCAN": [0.95, 0.01]}, "top_over_the_lowest_form_eV": {"r²SCAN": 0.95}}, {"hop": 3, "between_forms": ["D", "D"], "atoms_that_move_A": [["Si", 1.56], ["Si", 1.56], ["Si", 0.83], ["Si", 0.83]], "Si_at_the_top": {"neighbours_A": {"Si": [2.22, 2.25, 2.29, 2.32], "W": [2.43, 2.46, 2.49]}, "next_atom_beyond_those_A": 2.99, "Voronoi_volume_A3": 11.9}, "top_over_its_two_ends_eV": {"r²SCAN": [0.71, 0.71]}, "top_over_the_lowest_form_eV": {"r²SCAN": 1.65}}], "lowest_route_in_any_direction": {"hops_in_a_repeat": 4, "repeat_A": 3.21, "highest_hop": 3, "migration_barrier_eV": {"r²SCAN": 1.65, "PBEsol": 1.58, "RPBE": 1.55}}}], "at_the_boundary": [{"defect": "the W interstitial", "searched": {"PET-MAD": {"starts": 213, "forms": 36, "paths": 1093}, "r²SCAN": {"forms": 22, "paths": 17, "further_tops_looked_at": 29}}, "forms": [{"form": "A", "atoms_between_sites": ["W"], "W_atom_farthest_off_a_site": {"height_A": 0.0, "neighbours_A": {"Si": [2.23, 2.28, 2.28, 2.38, 2.38], "W": [2.49]}, "next_atom_beyond_those_A": 3.0, "Voronoi_volume_A3": 12.1, "from_the_nearest_W_site_A": 2.3, "Bader_charge_e": -1.0}, "host_atoms_well_off_their_sites": 1, "over_the_lowest_form_eV": {"r²SCAN": 0.0}}, {"form": "B", "antisites": ["W on Si"], "atoms_between_sites": ["Si"], "W_atom_farthest_off_a_site": {"height_A": 0.01, "neighbours_A": {"Si": [2.39, 2.52, 2.62, 2.65, 2.9], "W": [2.54, 2.6, 2.61, 2.77, 2.89, 2.91]}, "next_atom_beyond_those_A": 3.39, "Voronoi_volume_A3": 13.7, "from_the_nearest_W_site_A": 2.4}, "host_atoms_well_off_their_sites": 2, "over_the_lowest_form_eV": {"r²SCAN": 1.49}}, {"form": "C", "atoms_between_sites": ["Si", "W"], "W_atom_farthest_off_a_site": {"height_A": 1.7, "neighbours_A": {"Si": [2.34, 2.46, 2.46, 2.49, 2.53], "W": [2.45, 2.45]}, "next_atom_beyond_those_A": 2.97, "Voronoi_volume_A3": 13.2, "from_the_nearest_W_site_A": 2.14}, "host_atoms_well_off_their_sites": 2, "over_the_lowest_form_eV": {"r²SCAN": 1.56}}, {"form": "D", "antisites": ["W on Si"], "atoms_between_sites": ["Si", "Si"], "W_atom_farthest_off_a_site": {"height_A": 1.66, "neighbours_A": {"Si": [2.45, 2.6, 2.61, 2.69, 2.75, 2.82, 2.82], "W": [2.58, 2.58, 2.79, 2.99, 3.0]}, "next_atom_beyond_those_A": 3.31, "Voronoi_volume_A3": 14.3, "from_the_nearest_W_site_A": 2.38}, "host_atoms_well_off_their_sites": 2, "over_the_lowest_form_eV": {"r²SCAN": 1.78}}, {"form": "E", "atoms_between_sites": ["Si", "W"], "W_atom_farthest_off_a_site": {"height_A": 0.09, "neighbours_A": {"Si": [2.2, 2.28, 2.36, 2.39, 2.5], "W": [2.7, 2.72]}, "next_atom_beyond_those_A": 2.87, "Voronoi_volume_A3": 13.0, "from_the_nearest_W_site_A": 2.48}, "host_atoms_well_off_their_sites": 2, "over_the_lowest_form_eV": {"r²SCAN": 1.8}}, {"form": "F", "antisites": ["W on Si"], "atoms_between_sites": ["Si", "Si"], "W_atom_farthest_off_a_site": {"height_A": 0.0, "neighbours_A": {"Si": [2.43, 2.5, 2.72, 2.72, 2.74, 2.89], "W": [2.58, 2.58, 2.6, 2.93, 2.93, 2.94]}, "next_atom_beyond_those_A": 3.23, "Voronoi_volume_A3": 13.7, "from_the_nearest_W_site_A": 2.45}, "host_atoms_well_off_their_sites": 3, "over_the_lowest_form_eV": {"r²SCAN": 1.85}}, {"form": "G", "atoms_between_sites": ["Si", "Si", "W"], "W_atom_farthest_off_a_site": {"height_A": 2.02, "neighbours_A": {"Si": [2.38, 2.39, 2.44, 2.45, 2.67], "W": [2.51, 2.52, 2.86]}, "next_atom_beyond_those_A": 3.21, "Voronoi_volume_A3": 13.6, "from_the_nearest_W_site_A": 2.19}, "host_atoms_well_off_their_sites": 2, "over_the_lowest_form_eV": {"r²SCAN": 1.88}}, {"form": "H", "atoms_between_sites": ["Si", "W"], "W_atom_farthest_off_a_site": {"height_A": 2.61, "neighbours_A": {"Si": [2.32, 2.37, 2.37, 2.42], "W": [2.47, 2.47]}, "next_atom_beyond_those_A": 2.83, "Voronoi_volume_A3": 13.2, "from_the_nearest_W_site_A": 2.2}, "host_atoms_well_off_their_sites": 2, "over_the_lowest_form_eV": {"r²SCAN": 2.16}}, {"form": "I", "atoms_between_sites": ["Si", "W"], "W_atom_farthest_off_a_site": {"height_A": 0.7, "neighbours_A": {"Si": [2.28, 2.32, 2.51, 2.51, 2.82], "W": [2.44, 2.76]}, "next_atom_beyond_those_A": 2.88, "Voronoi_volume_A3": 13.5, "from_the_nearest_W_site_A": 2.12}, "host_atoms_well_off_their_sites": 2, "over_the_lowest_form_eV": {"r²SCAN": 2.26}}, {"form": "J", "atoms_between_sites": ["Si", "W"], "W_atom_farthest_off_a_site": {"height_A": 2.59, "neighbours_A": {"Si": [2.36, 2.4, 2.4, 2.42, 2.71], "W": [2.5, 2.5, 2.87]}, "next_atom_beyond_those_A": 3.25, "Voronoi_volume_A3": 13.4, "from_the_nearest_W_site_A": 2.16}, "host_atoms_well_off_their_sites": 2, "over_the_lowest_form_eV": {"r²SCAN": 2.38}}, {"form": "K", "atoms_between_sites": ["Si", "W"], "W_atom_farthest_off_a_site": {"height_A": 3.44, "neighbours_A": {"Si": [2.36, 2.38, 2.39, 2.4, 2.68], "W": [2.51, 2.51, 2.88]}, "next_atom_beyond_those_A": 3.27, "Voronoi_volume_A3": 13.3, "from_the_nearest_W_site_A": 2.15}, "host_atoms_well_off_their_sites": 2, "over_the_lowest_form_eV": {"r²SCAN": 2.41}}, {"form": "L", "atoms_between_sites": ["Si", "W"], "W_atom_farthest_off_a_site": {"height_A": 1.49, "neighbours_A": {"Si": [2.37, 2.37, 2.37, 2.42, 2.77], "W": [2.5, 2.5, 2.86]}, "next_atom_beyond_those_A": 3.3, "Voronoi_volume_A3": 13.4, "from_the_nearest_W_site_A": 2.22}, "host_atoms_well_off_their_sites": 2, "over_the_lowest_form_eV": {"r²SCAN": 2.68}}, {"form": "M", "antisites": ["W on Si"], "atoms_between_sites": ["Si", "Si"], "W_atom_farthest_off_a_site": {"height_A": 1.93, "neighbours_A": {"Si": [2.42, 2.45, 2.57, 2.58, 2.61, 2.84], "W": [2.52, 2.58, 2.86, 2.94]}, "next_atom_beyond_those_A": 3.16, "Voronoi_volume_A3": 13.7, "from_the_nearest_W_site_A": 2.18}, "host_atoms_well_off_their_sites": 2, "over_the_lowest_form_eV": {"r²SCAN": 3.24}}, {"form": "N", "antisites": ["W on Si"], "atoms_between_sites": ["Si", "Si"], "W_atom_farthest_off_a_site": {"height_A": 2.03, "neighbours_A": {"Si": [2.38, 2.55, 2.55, 2.67, 2.8, 2.82], "W": [2.45, 2.65, 2.7, 2.85, 2.94]}, "next_atom_beyond_those_A": 3.16, "Voronoi_volume_A3": 13.6, "from_the_nearest_W_site_A": 2.23}, "host_atoms_well_off_their_sites": 2, "over_the_lowest_form_eV": {"r²SCAN": 3.38}}], "main_hops": [{"hop": 1, "between_forms": ["A", "E"], "atoms_that_move_A": [["Si", 1.67]], "Si_at_the_top": {"height_A": 1.07, "neighbours_A": {"Si": [2.14, 2.32, 2.33], "W": [2.24, 2.37, 2.58, 2.68]}, "next_atom_beyond_those_A": 2.99, "Voronoi_volume_A3": 12.3}, "top_over_its_two_ends_eV": {"r²SCAN": [1.8, 0.01]}, "top_over_the_lowest_form_eV": {"r²SCAN": 1.8}}, {"hop": 2, "between_forms": ["I", "E"], "atoms_that_move_A": [["W", 1.71]], "W_at_the_top": {"height_A": 0.46, "neighbours_A": {"Si": [2.32, 2.35, 2.35], "W": [2.44]}, "next_atom_beyond_those_A": 2.73, "Voronoi_volume_A3": 13.5}, "top_over_its_two_ends_eV": {"r²SCAN": [0.12, 0.59]}, "top_over_the_lowest_form_eV": {"r²SCAN": 2.39}}, {"hop": 3, "between_forms": ["A", "I"], "atoms_that_move_A": [["Si", 1.83], ["W", 1.43]], "Si_at_the_top": {"height_A": 1.48, "neighbours_A": {"Si": [2.15, 2.19, 2.19], "W": [2.32, 2.49, 2.55, 2.61, 2.62]}, "next_atom_beyond_those_A": 3.55, "Voronoi_volume_A3": 11.2}, "top_over_its_two_ends_eV": {"r²SCAN": [2.39, 0.13]}, "top_over_the_lowest_form_eV": {"r²SCAN": 2.39}}, {"hop": 4, "between_forms": ["K", "J"], "atoms_that_move_A": [["Si", 1.43], ["Si", 1.37], ["W", 1.34]], "Si_at_the_top": {"height_A": 1.7, "neighbours_A": {"W": [2.29, 2.43, 2.44, 2.52], "Si": [2.33, 2.33, 2.62, 2.73]}, "next_atom_beyond_those_A": 3.23, "Voronoi_volume_A3": 12.7, "Bader_charge_e": 0.22}, "top_over_its_two_ends_eV": {"r²SCAN": [1.01, 1.04]}, "top_over_the_lowest_form_eV": {"r²SCAN": 3.42}}, {"hop": 5, "between_forms": ["L", "A"], "atoms_that_move_A": [["W", 2.94], ["Si", 1.44]], "W_at_the_top": {"height_A": 1.04, "neighbours_A": {"Si": [2.23, 2.23, 2.31, 2.39], "W": [2.43, 2.59]}, "next_atom_beyond_those_A": 2.85, "Voronoi_volume_A3": 12.6}, "top_over_its_two_ends_eV": {"r²SCAN": [0.79, 3.47]}, "top_over_the_lowest_form_eV": {"r²SCAN": 3.47}}, {"hop": 6, "between_forms": ["M", "N"], "atoms_that_move_A": [["Si", 1.58], ["Si", 1.52]], "Si_at_the_top": {"height_A": 1.66, "neighbours_A": {"Si": [2.23, 2.25, 2.33, 2.37], "W": [2.43, 2.5, 2.52]}, "next_atom_beyond_those_A": 2.99, "Voronoi_volume_A3": 12.3}, "top_over_its_two_ends_eV": {"r²SCAN": [0.59, 0.45]}, "top_over_the_lowest_form_eV": {"r²SCAN": 3.83}}, {"hop": 7, "between_forms": ["F", "K"], "atoms_that_move_A": [["Si", 2.16], ["W", 2.15], ["W", 2.05], ["Si", 1.37], ["Si", 1.14]], "Si_at_the_top": {"height_A": 0.34, "neighbours_A": {"W": [2.24, 2.31, 2.38, 2.64, 2.73], "Si": [2.43, 2.52, 2.75, 2.82]}, "next_atom_beyond_those_A": 2.95, "Voronoi_volume_A3": 12.4, "Bader_charge_e": 0.44}, "top_over_its_two_ends_eV": {"r²SCAN": [2.32, 1.76]}, "top_over_the_lowest_form_eV": {"r²SCAN": 4.17}}], "lowest_route_along_[010]": {"hops_in_a_repeat": 3, "repeat_A": {"[010]": 3.21, "[-301]": 0.0}, "highest_hop": 3, "migration_barrier_eV": {"r²SCAN": 2.39, "PBEsol": 2.23, "RPBE": 2.22}}, "lowest_route_along_[-301]": {"hops_in_a_repeat": 7, "repeat_A": {"[010]": 4.82, "[-301]": 6.2}, "highest_hop": 7, "migration_barrier_eV": {"r²SCAN": 4.17, "PBEsol": 3.84, "RPBE": 3.79}}}], "result": {"in the perfect crystal": {"migration_barrier_eV": {"r²SCAN": 1.65, "PBEsol": 1.58, "RPBE": 1.55}}, "along [010]": {"migration_barrier_eV": {"r²SCAN": 2.39, "PBEsol": 2.23, "RPBE": 2.22}}, "along [-301]": {"migration_barrier_eV": {"r²SCAN": 4.17, "PBEsol": 3.84, "RPBE": 3.79}}, "segregation_energy_eV_negative_if_bound": {"r²SCAN": -3.3, "PBEsol": -3.24, "RPBE": -3.22}, "easiest_top_over_the_lowest_state_in_the_perfect_crystal_eV": {"r²SCAN": -0.91, "PBEsol": -1.02, "RPBE": -1.0}, "easiest_direction_less_the_perfect_crystal_eV": {"r²SCAN": 0.74, "PBEsol": 0.65, "RPBE": 0.67}, "agreement": "The methods agree on the sign. In r²SCAN, PBEsol and RPBE the migration barrier is higher along the boundary. They span 0.09 eV, or 12% of the largest.", "with_the_segregation_energy_counted": {"about": "That difference plus the segregation energy is the change in the activation energy of the flux that this defect carries, while it's dilute and in equilibrium with the perfect crystal. A strongly bound one soon fills its sites, and then gains less. Another defect may carry more.", "easiest_direction_less_the_perfect_crystal_eV": {"r²SCAN": -2.56, "PBEsol": -2.59, "RPBE": -2.55}, "agreement": "The methods agree on the sign. In r²SCAN, PBEsol and RPBE that flux has a lower activation energy along the boundary. They span 0.04 eV, or 2% of the largest."}, "log10_rates": {"about": "The common logarithm of (kT/h) exp(−E/kT), per second, with that migration barrier as E. The prefactor is assumed, and entropies and correlation are left out, so it may be off by a few powers of ten. It's for a defect that is already there.", "at_100_C": {"easiest direction": {"r²SCAN": -19.4, "PBEsol": -17.2, "RPBE": -17.1, "spread": 2.3}, "perfect crystal": {"r²SCAN": -9.4, "PBEsol": -8.4, "RPBE": -8.0, "spread": 1.4}}, "at_400_C": {"easiest direction": {"r²SCAN": -4.7, "PBEsol": -3.5, "RPBE": -3.5, "spread": 1.2}, "perfect crystal": {"r²SCAN": 0.8, "PBEsol": 1.3, "RPBE": 1.5, "spread": 0.7}}}}, "structures": {"of": "the W interstitial, at the boundary, relaxed in r²SCAN", "cell_A": [[8.029, -6.1993, 0.0], [8.029, 6.1993, 0.0], [0.0, 0.0, 28.3494]], "boundary_at_z_A": 14.17, "symbols": "Si Si Si Si Si Si Si Si Si Si W W W W W Si Si Si Si Si Si Si Si Si Si Si Si Si Si Si Si Si Si Si Si Si Si Si Si Si Si Si Si Si Si Si Si Si Si Si Si Si Si Si Si Si Si Si Si Si Si Si Si Si Si Si Si Si Si Si Si Si Si Si Si Si Si Si Si Si Si Si Si Si Si Si Si Si Si Si Si Si Si Si Si Si Si Si Si Si Si Si Si Si Si Si Si Si Si Si Si Si Si Si Si Si Si Si Si Si Si Si Si Si Si Si Si Si Si Si Si Si Si Si Si Si Si Si Si Si Si Si Si Si Si W W W W W W W W W W W W W W W W W W W W W W W W W W W W W W W W W W W W W W W W W W W W W W W W W W W W W W W W W W W W W W W W W W", "lowest_form_A": [[0.0, 0.5, 0.0], [0.0, 4.56, 0.0], [3.21, 0.5, 0.0], [3.21, 4.56, 0.0], [6.42, 0.5, 0.0], [6.42, 4.56, 0.0], [9.64, 0.5, 0.0], [9.64, 4.56, 0.0], [12.85, 0.5, 0.0], [12.85, 4.56, 0.0], [1.61, 2.52, 0.0], [4.82, 2.52, 0.0], [8.03, 2.52, 0.0], [11.24, 2.52, 0.0], [14.45, 2.52, 0.0], [1.61, 4.18, 2.01], [0.0, 2.09, 2.02], [1.61, 5.8, 4.03], [1.61, 1.69, 4.04], [1.61, 3.32, 6.03], [0.0, 5.4, 6.05], [1.61, 0.83, 8.04], [0.0, 2.91, 8.05], [0.0, 4.56, 10.06], [0.0, 0.4, 10.08], [1.61, 4.17, 12.12], [0.0, 2.14, 11.92], [1.63, 5.77, 14.18], [2.28, 1.47, 14.18], [0.0, 2.14, 16.43], [1.61, 4.17, 16.23], [0.0, 0.4, 18.27], [0.0, 4.56, 18.29], [0.0, 2.91, 20.3], [1.6, 0.83, 20.3], [0.0, 5.4, 22.3], [1.61, 3.32, 22.32], [1.61, 1.69, 24.31], [1.61, 5.8, 24.32], [0.0, 2.09, 26.33], [1.61, 4.18, 26.34], [4.82, 4.18, 2.01], [3.21, 2.09, 2.02], [4.82, 5.8, 4.02], [4.82, 1.69, 4.04], [4.82, 3.32, 6.03], [3.21, 5.4, 6.05], [4.82, 0.82, 8.04], [3.22, 2.91, 8.05], [3.21, 4.54, 10.06], [3.21, 0.4, 10.06], [4.83, 4.13, 12.1], [3.23, 2.06, 12.01], [4.75, 5.64, 14.18], [4.82, 1.54, 14.18], [3.23, 2.06, 16.34], [4.83, 4.13, 16.25], [3.21, 0.4, 18.28], [3.21, 4.54, 18.29], [3.22, 2.91, 20.3], [4.82, 0.82, 20.31], [3.21, 5.4, 22.3], [4.82, 3.32, 22.32], [4.82, 1.69, 24.31], [4.82, 5.8, 24.32], [3.21, 2.09, 26.33], [4.82, 4.18, 26.34], [8.03, 4.18, 2.01], [6.42, 2.09, 2.02], [8.03, 5.8, 4.02], [8.03, 1.69, 4.04], [8.03, 3.32, 6.03], [6.42, 5.4, 6.05], [8.03, 0.83, 8.05], [6.43, 2.9, 8.06], [6.42, 4.53, 10.07], [6.42, 0.41, 10.07], [8.03, 4.08, 12.09], [6.42, 2.01, 12.12], [8.03, 5.35, 14.18], [8.03, 1.58, 14.18], [6.42, 2.01, 16.23], [8.03, 4.08, 16.26], [6.42, 0.41, 18.28], [6.42, 4.53, 18.28], [6.43, 2.9, 20.28], [8.03, 0.82, 20.3], [6.42, 5.4, 22.3], [8.03, 3.32, 22.32], [8.03, 1.69, 24.31], [8.03, 5.8, 24.32], [6.42, 2.09, 26.33], [8.03, 4.18, 26.34], [11.24, 4.18, 2.01], [9.64, 2.09, 2.02], [11.24, 5.8, 4.03], [11.24, 1.69, 4.04], [11.24, 3.32, 6.03], [9.63, 5.4, 6.05], [11.24, 0.82, 8.04], [9.63, 2.9, 8.06], [9.64, 4.53, 10.07], [9.64, 0.41, 10.07], [11.23, 4.13, 12.1], [9.64, 2.01, 12.12], [11.31, 5.64, 14.18], [11.24, 1.54, 14.18], [9.64, 2.01, 16.23], [11.23, 4.13, 16.25], [9.64, 0.41, 18.28], [9.64, 4.53, 18.28], [9.63, 2.9, 20.28], [11.24, 0.82, 20.31], [9.63, 5.4, 22.3], [11.24, 3.32, 22.32], [11.24, 1.69, 24.31], [11.24, 5.8, 24.32], [9.64, 2.09, 26.33], [11.24, 4.18, 26.34], [14.45, 4.18, 2.01], [12.85, 2.09, 2.02], [14.45, 5.8, 4.03], [14.45, 1.69, 4.04], [14.45, 3.32, 6.03], [12.84, 5.4, 6.05], [14.45, 0.83, 8.04], [12.83, 2.91, 8.05], [12.85, 4.54, 10.06], [12.85, 0.4, 10.06], [14.44, 4.17, 12.12], [12.83, 2.06, 12.01], [14.43, 5.77, 14.18], [13.78, 1.47, 14.17], [12.83, 2.06, 16.34], [14.44, 4.17, 16.23], [12.85, 0.4, 18.29], [12.85, 4.54, 18.29], [12.83, 2.91, 20.3], [14.45, 0.83, 20.3], [12.84, 5.4, 22.3], [14.45, 3.32, 22.32], [14.45, 1.69, 24.31], [14.45, 5.8, 24.32], [12.85, 2.09, 26.33], [14.45, 4.18, 26.34], [1.6, 0.03, 2.03], [0.0, 3.75, 4.03], [0.0, 1.26, 6.04], [1.61, 4.97, 8.04], [1.61, 2.49, 10.05], [0.0, 6.2, 12.06], [0.0, 3.88, 14.18], [0.0, 6.2, 16.3], [1.61, 2.49, 18.3], [1.61, 4.97, 20.31], [0.0, 1.26, 22.31], [0.0, 3.75, 24.32], [1.6, 0.03, 26.32], [4.82, 0.03, 2.03], [3.21, 3.75, 4.03], [3.21, 1.26, 6.04], [4.82, 4.97, 8.04], [4.82, 2.47, 10.06], [3.2, 6.18, 12.04], [3.23, 3.72, 14.18], [3.2, 6.18, 16.32], [4.82, 2.47, 18.29], [4.82, 4.97, 20.31], [3.21, 1.26, 22.31], [3.21, 3.75, 24.32], [4.82, 0.03, 26.32], [8.03, 0.03, 2.03], [6.42, 3.75, 4.03], [6.42, 1.26, 6.04], [8.03, 4.97, 8.06], [8.03, 2.47, 10.08], [6.41, 6.18, 12.07], [6.38, 3.61, 14.18], [6.41, 6.18, 16.28], [8.03, 2.47, 18.27], [8.03, 4.97, 20.29], [6.42, 1.26, 22.31], [6.42, 3.75, 24.32], [8.03, 0.03, 26.32], [11.24, 0.03, 2.03], [9.63, 3.75, 4.03], [9.63, 1.26, 6.04], [11.24, 4.97, 8.04], [11.24, 2.47, 10.06], [9.65, 6.18, 12.07], [9.68, 3.61, 14.18], [9.65, 6.18, 16.28], [11.24, 2.47, 18.29], [11.24, 4.97, 20.3], [9.63, 1.26, 22.31], [9.63, 3.75, 24.32], [11.24, 0.03, 26.32], [14.45, 0.03, 2.03], [12.85, 3.75, 4.03], [12.85, 1.26, 6.04], [14.45, 4.97, 8.04], [14.45, 2.49, 10.05], [12.85, 6.18, 12.03], [12.83, 3.72, 14.18], [12.85, 6.18, 16.32], [14.45, 2.49, 18.3], [14.45, 4.97, 20.31], [12.85, 1.26, 22.31], [12.84, 3.75, 24.32], [14.45, 0.03, 26.32], [-0.0, 1.38, 14.17]], "top_of_the_easiest_route_A": [[0.0, 0.5, 0.0], [0.0, 4.56, 0.0], [3.21, 0.5, 0.0], [3.21, 4.56, 0.0], [6.42, 0.5, 0.0], [6.42, 4.56, 0.0], [9.64, 0.5, 0.0], [9.64, 4.56, 0.0], [12.85, 0.5, 0.0], [12.85, 4.56, 0.0], [1.61, 2.52, 0.0], [4.82, 2.52, 0.0], [8.03, 2.52, 0.0], [11.24, 2.52, 0.0], [14.45, 2.52, 0.0], [1.62, 4.18, 2.01], [0.02, 2.1, 2.02], [1.63, 5.81, 4.02], [1.63, 1.7, 4.04], [1.63, 3.33, 6.03], [0.02, 5.41, 6.05], [1.63, 0.84, 8.04], [0.02, 2.92, 8.06], [0.07, 4.56, 10.03], [0.03, 0.41, 10.06], [1.63, 4.17, 12.12], [0.4, 2.0, 12.08], [1.62, 5.78, 14.18], [1.62, 1.62, 14.21], [0.12, 2.25, 16.43], [1.62, 4.17, 16.22], [-0.04, 0.36, 18.28], [-0.02, 4.54, 18.29], [-0.02, 2.89, 20.29], [1.58, 0.81, 20.31], [-0.02, 5.38, 22.3], [1.58, 3.3, 22.32], [1.59, 1.68, 24.31], [1.58, 5.8, 24.32], [-0.02, 2.09, 26.33], [1.59, 4.17, 26.34], [4.84, 4.18, 2.01], [3.23, 2.1, 2.02], [4.84, 5.82, 4.02], [4.84, 1.7, 4.04], [4.84, 3.33, 6.02], [3.24, 5.41, 6.04], [4.84, 0.84, 8.04], [3.26, 2.93, 8.05], [3.24, 4.55, 10.06], [3.25, 0.44, 10.05], [4.85, 4.16, 12.15], [3.26, 2.08, 12.11], [4.86, 5.82, 14.22], [4.81, 1.63, 14.18], [3.2, 2.03, 16.24], [4.77, 4.07, 16.23], [3.17, 0.39, 18.26], [3.19, 4.51, 18.29], [3.2, 2.89, 20.31], [4.79, 0.8, 20.3], [3.19, 5.38, 22.31], [4.8, 3.3, 22.33], [4.8, 1.68, 24.31], [4.8, 5.8, 24.33], [3.19, 2.09, 26.33], [4.8, 4.17, 26.34], [8.05, 4.18, 2.01], [6.44, 2.1, 2.02], [8.05, 5.82, 4.02], [8.05, 1.7, 4.04], [8.05, 3.33, 6.02], [6.44, 5.41, 6.05], [8.05, 0.84, 8.04], [6.44, 2.92, 8.06], [6.44, 4.55, 10.06], [6.44, 0.46, 10.06], [8.02, 4.12, 12.09], [6.44, 2.06, 12.13], [8.15, 5.58, 14.03], [8.03, 1.62, 14.18], [6.4, 2.02, 16.24], [7.98, 4.1, 16.25], [6.4, 0.4, 18.26], [6.39, 4.46, 18.35], [6.4, 2.88, 20.29], [8.0, 0.81, 20.3], [6.4, 5.38, 22.3], [8.01, 3.3, 22.32], [8.01, 1.68, 24.31], [8.01, 5.8, 24.32], [6.41, 2.09, 26.33], [8.01, 4.17, 26.34], [11.26, 4.18, 2.01], [9.65, 2.1, 2.02], [11.26, 5.81, 4.02], [11.26, 1.7, 4.04], [11.26, 3.33, 6.03], [9.65, 5.41, 6.04], [11.26, 0.84, 8.04], [9.63, 2.93, 8.04], [9.65, 4.54, 10.05], [9.65, 0.43, 10.06], [11.26, 4.18, 12.12], [9.62, 2.07, 12.12], [11.23, 5.75, 14.18], [11.24, 1.59, 14.25], [9.61, 2.02, 16.25], [11.21, 4.12, 16.23], [9.61, 0.4, 18.28], [9.61, 4.51, 18.28], [9.62, 2.88, 20.28], [11.21, 0.81, 20.31], [9.62, 5.38, 22.3], [11.22, 3.3, 22.32], [11.22, 1.68, 24.31], [11.22, 5.79, 24.32], [9.62, 2.09, 26.33], [11.22, 4.17, 26.34], [14.47, 4.18, 2.01], [12.86, 2.1, 2.02], [14.47, 5.81, 4.02], [14.47, 1.7, 4.04], [14.47, 3.33, 6.03], [12.87, 5.41, 6.04], [14.47, 0.85, 8.05], [12.87, 2.92, 8.06], [12.83, 4.56, 10.03], [12.89, 0.42, 10.09], [14.5, 4.49, 11.9], [12.39, 2.01, 12.09], [14.44, 5.77, 14.19], [14.4, 2.44, 12.69], [12.86, 1.99, 16.2], [14.4, 4.14, 16.21], [12.79, 0.4, 18.33], [12.82, 4.51, 18.27], [12.82, 2.89, 20.28], [14.43, 0.81, 20.31], [12.82, 5.38, 22.3], [14.43, 3.3, 22.32], [14.43, 1.68, 24.31], [14.43, 5.8, 24.32], [12.83, 2.09, 26.33], [14.43, 4.17, 26.34], [1.64, 0.04, 2.03], [0.02, 3.76, 4.03], [0.02, 1.27, 6.04], [1.64, 4.98, 8.04], [1.66, 2.49, 10.05], [0.06, 6.25, 12.06], [0.04, 3.84, 14.13], [-0.03, 6.19, 16.27], [1.6, 2.47, 18.3], [1.58, 4.95, 20.3], [-0.02, 1.24, 22.31], [-0.02, 3.74, 24.32], [1.57, 0.03, 26.32], [4.85, 0.04, 2.03], [3.23, 3.76, 4.03], [3.24, 1.27, 6.04], [4.84, 4.99, 8.05], [4.84, 2.49, 10.08], [3.2, 6.15, 12.09], [3.22, 3.71, 14.17], [3.19, 6.17, 16.28], [4.78, 2.43, 18.28], [4.78, 4.95, 20.32], [3.19, 1.24, 22.31], [3.19, 3.74, 24.33], [4.78, 0.03, 26.32], [8.06, 0.04, 2.03], [6.44, 3.76, 4.03], [6.44, 1.27, 6.04], [8.05, 4.99, 8.04], [8.05, 2.49, 10.07], [6.48, 6.18, 12.03], [6.42, 3.66, 14.18], [6.29, 6.03, 16.45], [8.01, 2.44, 18.27], [8.02, 4.95, 20.32], [6.4, 1.24, 22.31], [6.4, 3.74, 24.33], [8.0, 0.03, 26.32], [11.27, 0.04, 2.03], [9.65, 3.76, 4.03], [9.65, 1.27, 6.04], [11.26, 4.98, 8.04], [11.24, 2.49, 10.04], [9.72, 6.16, 12.03], [9.65, 3.68, 14.18], [9.58, 6.19, 16.26], [11.22, 2.46, 18.27], [11.22, 4.95, 20.29], [9.61, 1.24, 22.31], [9.62, 3.74, 24.32], [11.21, 0.03, 26.32], [14.48, 0.04, 2.03], [12.87, 3.76, 4.03], [12.87, 1.27, 6.04], [14.47, 4.99, 8.05], [14.48, 2.52, 10.08], [12.84, 6.24, 12.08], [12.84, 3.7, 14.16], [12.79, 6.18, 16.26], [14.43, 2.46, 18.28], [14.43, 4.95, 20.29], [12.82, 1.25, 22.31], [12.83, 3.74, 24.32], [14.42, 0.03, 26.32], [-1.06, 1.32, 14.63]]}, "notes_on_the_results": {"doubts": ["For the W interstitial, at the boundary: its route along [-301] passes a form with an atom on another element's site, and such routes weren't sought systematically.", "For the W interstitial, at the boundary: its highest hop along [-301] moves 5 atoms at once, by 8.9 Å in all, in a cell only 10.1 Å wide, so its barrier may depend on that width.", "For the W interstitial, in the perfect crystal: its route in any direction passes a form with an atom on another element's site, and such routes weren't sought systematically."]}, "run_times": ["search for forms and paths on the learned potential PET-MAD (211 atoms): 16,117 s on 16 vCPUs (AMD EPYC).", "r²SCAN relaxations of forms, paths and saddles in the DFT code, 67 runs (82 to 211 atoms): 37 to 10,942 s each on 8 vCPUs (AMD EPYC, AMD EPYC 9755, Intel Xeon).", "search for forms and paths on the learned potential PET-MAD, 26 runs (82 to 211 atoms): 18 to 4,689 s each on 8 vCPUs (AMD EPYC, Intel Xeon).", "r²SCAN single point, with a search for lower electronic states, in the DFT code, 23 runs (211 to 433 atoms): 29 to 75 s each on one H100.", "PBEsol stresses of the perfect crystal, for its lattice, in the DFT code (3 atoms): 22 s on 16 vCPUs (AMD EPYC).", "PBEsol single point, with a search for lower electronic states, in the DFT code, 6 runs (211 to 433 atoms): 20 to 29 s each on one H100.", "RPBE stresses of the perfect crystal, for its lattice, in the DFT code (3 atoms): 25 s on 16 vCPUs (AMD EPYC).", "RPBE single point, with a search for lower electronic states, in the DFT code, 6 runs (211 to 433 atoms): 21 to 31 s each on one H100.", "r²SCAN single point, with a search for lower electronic states, in the DFT code (210 atoms): 636 s on 16 vCPUs (AMD EPYC).", "PBEsol single point, with a search for lower electronic states, in the DFT code (210 atoms): 320 s on 16 vCPUs (AMD EPYC).", "RPBE single point, with a search for lower electronic states, in the DFT code (210 atoms): 329 s on 16 vCPUs (AMD EPYC).", "r²SCAN single point, with a search for lower electronic states, in the DFT code, 11 runs (81 to 82 atoms): 187 to 1,083 s each on 8 vCPUs (AMD EPYC, Intel Xeon).", "PBEsol single point, with a search for lower electronic states, in the DFT code, 4 runs (81 to 82 atoms): 87 to 208 s each on 8 vCPUs (AMD EPYC, Intel Xeon).", "RPBE single point, with a search for lower electronic states, in the DFT code, 4 runs (81 to 82 atoms): 119 to 269 s each on 8 vCPUs (AMD EPYC, Intel Xeon).", "r²SCAN relaxation (82 atoms): 35 s on 8 vCPUs (AMD EPYC).", "r²SCAN relaxation (433 atoms): 20 s on one H100."]}